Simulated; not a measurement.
{"formula": "Fr4InSbCl12", "space_group": "P4/mmm", "property": "Bader charges", "method": {"name": "r²SCAN+rVV10, with Bader's analysis of the density", "program": "our DFT code", "known_error": "In our tests on over 100 crystals, our DFT code's and VASP's mean charges of an element differed by 0.01 e in the median, and by about 0.3 e at most, in perchlorates, where our DFT code's match a calculation with all the electrons."}, "notes": ["Sites are numbered by element in the order of the structure's list, and are given only where an element's atoms differ by 0.05 e or more.", "A Bader charge is not an oxidation state: in a salt it's usually smaller, and in an alloy it also counts how the atoms share the space.", "Our own script averages the atoms' charges, and gives any maximum of the density on a bond between two like atoms of a non-metal or metalloid to those atoms.", "The values leave out spin–orbit coupling.", "The remaining notes are on the crystal's structure and ground state.", "Nearly all the compounds of Fr from which the hull is built are copies of like elements' compounds, so a missing competing phase is likelier than usual.", "The gap of a halide in r²SCAN+rVV10 is typically 25 to 35% too narrow, by our tests."], "structure": {"cell": {"a": 7.407, "c": 10.345}, "sites": [["Fr", "4i", 0, 0.5, 0.2313], ["In", "1a", 0, 0, 0], ["Sb", "1d", 0.5, 0.5, 0.5], ["Cl", "2g", 0, 0, 0.247], ["Cl", "2h", 0.5, 0.5, 0.2686], ["Cl", "4j", 0.2418, 0.2418, 0], ["Cl", "4k", 0.271, 0.271, 0.5]], "relaxed_in": "r²SCAN+rVV10", "starting_structure": "a guess, made by putting other elements into another crystal's structure, with its cell estimated from like compounds, by learned potentials and a fit to DFT's volumes"}, "values": {"mean_charges_e": {"Fr": 0.88, "In": 1.73, "Sb": 2.34, "Cl": -0.63}, "charges_of_unlike_sites_e": {"Cl1": -0.73, "Cl2": -0.54, "Cl3": -0.72, "Cl4": -0.55}, "mean_basin_volumes_Å3": {"Fr": 39.9, "In": 13.5, "Sb": 12.2, "Cl": 31.6}}, "ground_state": {"method": "r²SCAN+rVV10", "program": "our DFT code", "energy_above_hull_meV_per_atom": 0, "magnetic_order": "none"}, "run_times": {"this_property": ["Our DFT code, r²SCAN+rVV10 single point with Bader charges (18 atoms, 64 k-points): 88 s on 4 vCPUs (Intel Xeon)."]}}